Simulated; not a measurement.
{"title": "Cl dissolved in W, between its sites and at its vacancies", "series": ["Cl in elemental metals, at vacancies", "Cl in elemental metals, between the sites", "Light impurities in W, at vacancies", "Light impurities in W, between the sites"], "method": "Plane-wave PAW DFT in VASP 6.6.1, in a neutral periodic cell of the ideal crystal, of fixed size, with no spin–orbit coupling. The supercells have no spin, though PBEsol tested the guest's main structures for a moment. The learned potentials PET-OMat-S 1.0 and PET-MAD-S 1.6 proposed structures and shaped the optimiser's steps, and give none of the values. r²SCAN relaxed them with quicker settings: a coarse 2×2×2 k-mesh, a smearing of 0.2 eV, a cutoff of 400 eV, and softer PAW datasets, some with fewer semicore shells. Those also gave the guest's force constants, by central differences with the host held still. Its final energies are single points at 500 eV, with the recommended or harder datasets, on a 5×5×5 mesh in the coarse mesh's density (Harris's energy), extrapolated from a smearing of 0.1 eV to none. For those each structure was given any symmetry that it had within 0.1 Å, and stretched to those datasets' lattice, which was relaxed at 800 eV. r²SCAN+rVV10, PBEsol and RPBE gave single points at those structures on the coarse mesh, stretched to each one's own lattice (for r²SCAN+rVV10 only to first order, by the pressure), and take r²SCAN's correction for the mesh and its force constants. Each relaxed its own gases and elements.", "search": "Each potential relaxed the guest from starts all over the crystal and within 2.8 Å of each vacancy, and shook the lowest forms. r²SCAN screened the unlike low ones by single points, and relaxed the likeliest. A lower form can be missed, and the guest meets no other defect or guest. Twenty random cases were searched again, harder and from another seed but with the same potentials. They gave no lower interstitial, and one trap that was 0.04 eV lower. ", "definitions": "A solution energy is that of putting one guest atom in the crystal, in the lowest form found, and is positive where that costs energy. It's static unless it has the zero-point energies, of the guest and the gas alone. At a vacancy the guest may take the empty site or lie beside it, and the removed atom joins the host. A binding energy is that gained when an interstitial guest meets a vacancy that is already there. A solubility is the guests per host atom in equilibrium with 1 bar of each named gas, for an ideal gas and guests that don't meet. Above about −2 it only says how far the guest's activity must fall for the solution to be dilute, and any compound that the guest forms with the host would cap it. Values at a temperature count the guest's own harmonic vibrations and its equivalent places, but not the host's vibrations, expansion, melting or changes of phase, which can be worth a decade or two. A relaxation volume is the defect's swelling of the crystal at a fixed shape: the rise in the cell's pressure times its volume, over the bulk modulus for an even scaling of the perfect crystal. A free crystal's can differ much where the crystal is anisotropic or its atoms shift under pressure, and a small one even in sign. The strain energy is roughly what the even swelling would release, and hasn't been taken off.", "known_errors": "We found no sound measurement for this sort of guest and host, so these values are unchecked. In tests, a still finer mesh moved solution and binding energies by up to 0.07 eV (6%) in eight cases, harder datasets at 600 eV by up to 0.04 eV (1%) in six, and a self-consistent density moved five solution energies by up to 0.03 eV (1%). Seventeen metals' vacancies were within 3% of a second program's. The fine mesh's own correction can be 0.6 eV (20 to 60%), so the other methods, which borrow it, aren't wholly independent. The cell's size wasn't tested. Relaxation volumes come from the coarse mesh, and were up to 12% off for five interstitials, and probably about 20% for copper's vacancy, though one doubtful test gave 50%.", "host": {"name": "W", "structure": "body-centred cubic", "space_group": "Im-3m (229)", "r²SCAN lattice constants, Å": [3.173, 3.173, 3.173], "r²SCAN bulk modulus, under a uniform stretch with no relaxation, GPa": 321, "supercell": "108 sites, about 13 Å or more from their images"}, "forms": {"as an interstitial": {"solution energy, eV": {"from Cl₂ gas": {"static": {"r²SCAN": 8.39, "r²SCAN+rVV10": 8.3, "PBEsol": 7.78, "RPBE": 8.31}, "with zero-point energies": {"r²SCAN": 8.46, "r²SCAN+rVV10": 8.37, "PBEsol": 7.85, "RPBE": 8.38}}, "from HCl, leaving H₂": {"static": {"r²SCAN": 9.36, "r²SCAN+rVV10": 9.27, "PBEsol": 8.72, "RPBE": 9.22}, "with zero-point energies": {"r²SCAN": 9.4, "r²SCAN+rVV10": 9.31, "PBEsol": 8.75, "RPBE": 9.26}}}, "agreement": "r²SCAN, r²SCAN+rVV10, PBEsol and RPBE put the static solution energy from Cl₂ gas from 7.78 to 8.39 eV, a spread of 7% of r²SCAN's value.", "log₁₀ of the solubility in this form": {"under Cl₂": {"100 °C": {"r²SCAN": -118.4, "r²SCAN+rVV10": -117.2, "PBEsol": -110.2, "RPBE": -117.4}, "400 °C": {"r²SCAN": -67.6, "r²SCAN+rVV10": -67.0, "PBEsol": -63.1, "RPBE": -67.1}, "800 °C": {"r²SCAN": -44.0, "r²SCAN+rVV10": -43.6, "PBEsol": -41.2, "RPBE": -43.7}}, "under HCl and H₂": {"100 °C": {"r²SCAN": -131.7, "r²SCAN+rVV10": -130.4, "PBEsol": -123.0, "RPBE": -129.9}, "400 °C": {"r²SCAN": -75.2, "r²SCAN+rVV10": -74.5, "PBEsol": -70.4, "RPBE": -74.2}, "800 °C": {"r²SCAN": -48.9, "r²SCAN+rVV10": -48.5, "PBEsol": -45.9, "RPBE": -48.3}}}, "r²SCAN's lowest form": {"form": "The guest lies 1.77 Å from the nearest site, which is one of W.", "guest's nearest atoms' distances, Å": {"W": [2.16, 2.16, 2.16, 2.16]}, "guest's Bader charge, e": -1.05, "guest's Bader volume, Å³": 12.3, "quanta of the guest's vibrations, meV": [42, 66, 66], "relaxation volume, Å³": 19.5, "strain energy of the fixed cell, eV": 0.22, "atoms around the guest (x y z from it, Å)": "W 0.00 -1.94 -0.93; W -1.94 0.00 0.93; W 0.00 1.94 -0.93; W 1.94 0.00 0.93; W 0.00 1.60 2.39; W 0.00 -1.60 2.39; W 1.60 0.00 -2.39; W -1.60 0.00 -2.39"}}, "at a vacancy": {"lone vacancy's formation energy, eV": {"r²SCAN": 3.56, "r²SCAN+rVV10": 3.71, "PBEsol": 3.41, "RPBE": 3.23}, "solution energy, with the making of the vacancy, eV": {"from Cl₂ gas": {"static": {"r²SCAN": 4.52, "r²SCAN+rVV10": 4.36, "PBEsol": 3.82, "RPBE": 4.54}, "with zero-point energies": {"r²SCAN": 4.54, "r²SCAN+rVV10": 4.38, "PBEsol": 3.84, "RPBE": 4.56}}, "from HCl, leaving H₂": {"static": {"r²SCAN": 5.49, "r²SCAN+rVV10": 5.33, "PBEsol": 4.76, "RPBE": 5.45}, "with zero-point energies": {"r²SCAN": 5.48, "r²SCAN+rVV10": 5.32, "PBEsol": 4.75, "RPBE": 5.44}}}, "binding energy, eV": {"static": {"r²SCAN": 7.44, "r²SCAN+rVV10": 7.65, "PBEsol": 7.37, "RPBE": 7.0}, "with zero-point energies": {"r²SCAN": 7.49, "r²SCAN+rVV10": 7.7, "PBEsol": 7.42, "RPBE": 7.05}}, "agreement": "r²SCAN, r²SCAN+rVV10, PBEsol and RPBE put the static binding energy from 7.00 to 7.65 eV, a spread of 9% of r²SCAN's value.", "log₁₀ of the vacancies per host atom that would trap half of the guests": {"100 °C": {"r²SCAN": -101.6, "r²SCAN+rVV10": -104.5, "PBEsol": -100.7, "RPBE": -95.7}, "400 °C": {"r²SCAN": -56.8, "r²SCAN+rVV10": -58.4, "PBEsol": -56.3, "RPBE": -53.5}, "800 °C": {"r²SCAN": -36.0, "r²SCAN+rVV10": -37.0, "PBEsol": -35.7, "RPBE": -33.9}}, "log₁₀ of the solubility in this form, with vacancies in equilibrium": {"under Cl₂": {"100 °C": {"r²SCAN": -64.9, "r²SCAN+rVV10": -62.8, "PBEsol": -55.6, "RPBE": -65.3}, "400 °C": {"r²SCAN": -37.5, "r²SCAN+rVV10": -36.4, "PBEsol": -32.4, "RPBE": -37.7}, "800 °C": {"r²SCAN": -24.8, "r²SCAN+rVV10": -24.1, "PBEsol": -21.5, "RPBE": -24.9}}, "under HCl and H₂": {"100 °C": {"r²SCAN": -78.2, "r²SCAN+rVV10": -76.0, "PBEsol": -68.3, "RPBE": -77.7}, "400 °C": {"r²SCAN": -45.1, "r²SCAN+rVV10": -43.9, "PBEsol": -39.6, "RPBE": -44.8}, "800 °C": {"r²SCAN": -29.7, "r²SCAN+rVV10": -28.9, "PBEsol": -26.2, "RPBE": -29.5}}}, "in r²SCAN": {"form": "The guest is on a site of W, 0.55 Å from its centre.", "guest's nearest atoms' distances, Å": {"W": [2.48, 2.48, 2.48, 2.48, 2.7, 3.11, 3.11, 3.11, 3.11]}, "guest's Bader charge, e": -0.78, "guest's Bader volume, Å³": 14.5, "quanta of the guest's vibrations, meV": [25, 25, 26], "relaxation volume, Å³": 0.4, "strain energy of the fixed cell, eV": 0.0, "atoms around the guest (x y z from it, Å)": "W 1.03 -1.60 1.60; W 1.03 1.60 -1.60; W 1.03 -1.60 -1.60; W 1.03 1.60 1.60; W 2.70 0.00 0.00; W -2.13 -1.60 -1.60; W -2.13 1.60 1.60; W -2.13 -1.60 1.60; W -2.13 1.60 -1.60; W -0.58 -3.21 0.00; W -0.58 0.00 3.21; W -0.58 0.00 -3.21; W -0.58 3.21 0.00"}}}, "run_times": ["a perfect crystal, relaxed in r²SCAN in VASP, 3 runs (1 atoms): 56 to 120 s each on 32 vCPUs (AMD EPYC).", "a perfect crystal, relaxed in PBEsol in VASP, 2 runs (1 atoms): 42 to 55 s each on 32 vCPUs (AMD EPYC).", "a perfect crystal, relaxed in RPBE in VASP, 2 runs (1 atoms): 82 to 168 s each on 32 vCPUs (AMD EPYC, Intel Xeon).", "a perfect crystal, relaxed in r²SCAN+rVV10 in VASP, 2 runs (1 atoms): 68 to 73 s each on 32 vCPUs (AMD EPYC).", "a reference gas, relaxed in r²SCAN in VASP, with its vibrations, 3 runs (2 atoms): 197 to 272 s each on 16 vCPUs (AMD EPYC).", "a reference gas, relaxed in PBEsol in VASP, with its vibrations, 3 runs (2 atoms): 118 to 195 s each on 16 vCPUs (AMD EPYC).", "a reference gas, relaxed in RPBE in VASP, with its vibrations, 3 runs (2 atoms): 90 to 118 s each on 16 vCPUs (AMD EPYC).", "a reference gas, relaxed in r²SCAN+rVV10 in VASP, with its vibrations, 3 runs (2 atoms): 550 to 918 s each on 16 vCPUs (AMD EPYC).", "single points in r²SCAN and r²SCAN+rVV10 in VASP, with Bader charges by critic2, and r²SCAN's levels on the fine mesh, 5 runs (107 to 109 atoms): 2,873 to 10,974 s each on 32 vCPUs (AMD EPYC, Intel Xeon).", "a PBEsol single point in VASP, on the coarse mesh, 5 runs (107 to 109 atoms): 951 to 1,577 s each on 16 vCPUs (AMD EPYC, Intel Xeon).", "a RPBE single point in VASP, on the coarse mesh, 5 runs (107 to 109 atoms): 1,015 to 1,510 s each on 16 vCPUs (AMD EPYC, Intel Xeon).", "a search for forms and paths with the learned potential PET-OMat-S 1.0, which only proposes structures (109 atoms): 439 s on 8 vCPUs (AMD EPYC).", "a search for forms and paths with the learned potential PET-MAD-S 1.6, which only proposes structures (109 atoms): 624 s on 8 vCPUs (AMD EPYC).", "the choice of the next runs, with any further paths from the learned potential PET-OMat-S 1.0, 3 runs: 2 to 3 s each on 4 vCPUs (AMD EPYC, Intel Xeon).", "a r²SCAN single point in VASP, to screen a proposed structure, 6 runs (107 to 109 atoms): 1,326 to 1,852 s each on 16 vCPUs (AMD EPYC, Intel Xeon).", "a r²SCAN relaxation in VASP, with the guest's force constants, 2 runs (108 to 109 atoms): 3,206 to 4,699 s each on 32 vCPUs (AMD EPYC, Intel Xeon).", "a r²SCAN search for a saddle in VASP, with the guest's force constants and a descent to its ends (109 atoms): 8,394 s on 32 vCPUs (AMD EPYC).", "PBEsol single points in VASP, with and without spin, 3 runs (108 to 109 atoms): 2,833 to 3,330 s each on 16 vCPUs (AMD EPYC, Intel Xeon).", "a search for single sites' forms with the learned potential PET-MAD-S 1.6, which only proposes structures (107 atoms): 116 s on 4 vCPUs (AMD EPYC).", "a search for single sites' forms with the learned potential PET-OMat-S 1.0, which only proposes structures (107 atoms): 89 s on 4 vCPUs (AMD EPYC).", "a r²SCAN relaxation in VASP (107 atoms): 1,714 s on 32 vCPUs (AMD EPYC).", "a search for the guest's forms at a vacancy with the learned potential PET-OMat-S 1.0, which only proposes structures (108 atoms): 136 s on 8 vCPUs (AMD EPYC).", "a search for the guest's forms at a vacancy with the learned potential PET-MAD-S 1.6, which only proposes structures (108 atoms): 178 s on 8 vCPUs (AMD EPYC)."]}